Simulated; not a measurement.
{"material": "P4/nmm LaCuOSe(102) on P6₃/mmc K₃Sb(10-11)", "family": "junctions of semiconductors and insulators", "design": {"substrate": "K3Sb", "film": "LaCuOSe", "fit": 1}, "method": "One abrupt interface between two stoichiometric slabs in vacuum, at 0 K, with the film strained to the substrate. Indices are on the axes of each space group's standard setting. Each crystal was relaxed beforehand in r²SCAN+rVV10 in VASP. The learned potential PET-MAD ranked its faces and endings, and with D3 chose the arrangement, and but for magnetic metals and some other magnets set the film's thinning and inner displacements and each slab's far face, which DFT holds as they are. r²SCAN+rVV10 in our DFT code (PAW, 480 eV, dipole correction) relaxed up to 6 Å on each side of the interface, and the same atoms of each slab alone, for up to three pairs of endings. The values are those of the pair with the highest work of separation less the cost of its two cuts, which is the potential's less what the bare slabs gain in DFT. Band edges are those of the unstrained bulk crystals in HSE06, plus any spin–orbit shift from r²SCAN in VASP, lined up by the atoms' potentials in each slab's middle, and followed to the interface along any field there.", "check_against_measurements": {"summary": "The valence offsets were compared with published measurements on 103 pairs, whatever face was measured, and the conduction offsets on 40, many of them derived from measured gaps. They were 0.91 and 0.93 eV off (root mean square). Half of the valence offsets were within 0.38 eV, but 19 missed by over 1 eV, and the worst by 3.9 eV. Sorted afterwards, those with a face that is said to be made neutral by a partly filled plane, or with a warning of a field, did no better than predicting no change, and those with a gap of over 6 eV were about 1.2 eV off. The work and the dipole are unchecked. About a fifth of the library was added after this comparison: most of its magnets, ordered alloys and semimetals, every crystal of over 24 atoms, and those with Pr, Nd or a noble gas.", "properties": {"valence offset": {"bar": "missed, with a mean error in a change of 0.92 eV, against a bar of 0.35 and 1.76 for predicting no change", "least_change_taken_as_resolved": "0.95 eV"}, "conduction offset": {"bar": "missed, with a mean error in a change of 0.70 eV, against a bar of 0.35 and 1.42 for predicting no change", "least_change_taken_as_resolved": "0.95 eV"}}}, "warnings": ["Nothing tests how far the two crystals would react in time, or whether this interface could be grown. Other faces, endings or oxygen contents can give very different values."], "caution": "Some of these results are doubtful; see the notes after them.", "substrate": {"formula": "K3Sb", "space_group": "P6_3/mmc", "lattice_lengths_A": [6.03, 6.03, 10.693], "face": "(10-11)", "cells_in_the_ending": 1, "outer_planes_before_relaxing": "K, K₂ at 0.8 Å, Sb at 1.6 Å, Sb at 2.3 Å", "on_the_relaxed_bare_face": "each element's outermost atom lies at a depth of 0.0 Å for K and 1.4 Å for Sb", "hse06_gap_eV": 0.87, "r2scan_rvv10_gap_without_spin_orbit_coupling_eV": 0.79, "spin_orbit_coupling_included": true, "bare_ionisation_energy_eV": 2.51, "bare_electron_affinity_eV": 1.64}, "film": {"formula": "LaCuOSe", "space_group": "P4/nmm", "lattice_lengths_A": [4.043, 4.043, 8.748], "face": "(102)", "cells_in_the_ending": 1, "outer_planes_before_relaxing": "CuO, LaSe at 0.6 Å, LaSe at 0.9 Å, CuO at 1.5 Å", "on_the_relaxed_bare_face": "each element's outermost atom lies at a depth of 0.0 Å for O, 0.4 Å for Se, 0.6 Å for Cu and 0.7 Å for La", "note": "The lattice lengths are the unstrained crystal's, and the bare levels the strained film's.", "hse06_gap_eV": 2.62, "r2scan_rvv10_gap_without_spin_orbit_coupling_eV": 1.82, "spin_orbit_coupling_included": true, "bare_ionisation_energy_eV": 4.48, "bare_electron_affinity_eV": 1.86}, "fit": "3 cells of LaCuOSe(102) on 2 of K₃Sb(10-11), with [010] along [1-210], in 143.5 Å² and 248 atoms; the film is strained by +4.0% and −4.5% in the plane and +0.5% along its normal", "values": {"valence_offset_eV": -0.75, "conduction_offset_eV": 1.01, "work_of_separation_J_per_m2": 0.6, "shortest_distance_across_A": 2.65, "interface_dipole_eV": 1.23, "alignment": "straddling (type I), with the lower conduction edge in K₃Sb and the higher valence edge in K₃Sb"}, "standard_errors": {}, "definitions": {"valence_offset_eV": "The film's valence edge less the substrate's.", "conduction_offset_eV": "The film's conduction edge less the substrate's.", "work_of_separation_J_per_m2": "The energy to part the interface into two relaxed slabs, with the film still strained.", "shortest_distance_across_A": "The shortest distance between an atom of the substrate and one of the film.", "interface_dipole_eV": "How far joining raises the film's levels against the substrate's, from where a common vacuum level puts them."}, "search": ["the learned potential PET-MAD, with D3's dispersion, relaxed 32 placings, and has a work of separation of 0.65 J/m² for this one", "K₃Sb ends, before relaxing and in one cell of its face, in K, K₂ at 0.8 Å, Sb at 1.6 Å, Sb at 2.3 Å", "LaCuOSe ends, before relaxing and in one cell of its face, in CuO, LaSe at 0.6 Å, LaSe at 0.9 Å, CuO at 1.5 Å"], "other_endings": [], "bonding": "shortest distance across 2.65 Å (O–K, the film's atom first); contacts within 1.17 times their covalent radii and 0.7 Å of both atoms' shortest: O–K 2.1 per nm² at 2.65–2.88 Å, Se–K 4.9 per nm² at 3.12–3.66 Å, Cu–K 5.6 per nm² at 3.13–3.82 Å, La–Sb 2.1 per nm² at 3.44–3.94 Å", "structure": {"cell_A": [[-12.06, 0.0, 0.0], [-3.015, -11.9, 0.0], [0.0, 0.0, 57.6]], "symbols": "K K K Sb Sb K K K K K K Sb Sb K K K K K K Sb Sb K K K K K K Sb Sb K K K K K K Sb Sb K K K K K K Sb Sb K K K K K K Sb Sb K K K K K K Sb Sb K K K K K K Sb Sb K K K K K K Sb Sb K K K Cu O Se La La Se Cu O Cu O Se La La Se Cu O Cu O Se La La Se Cu O Cu O Se La La Se Cu O Cu O Se La La Se Cu O Cu O Se La La Se Cu O Cu O Se La La Se Cu O Cu O Se La La Se Cu O Cu O Se La La Se Cu O Cu O Se La La Se Cu O Cu O Se La La Se Cu O Cu O Se La La Se Cu O Cu O Se La La Se Cu O Cu O Se La La Se Cu O Cu O Se La La Se Cu O Cu O Se La La Se Cu O Cu O Se La La Se Cu O Cu O Se La La Se Cu O Cu O Se La La Se Cu O Cu O Se La La Se Cu O Cu O Se La La Se Cu O", "substrate_atoms": 80, "positions_from_the_learned_potential_A": [[-9.06, -4.56, 7.17], [-6.03, -1.15, 7.38], [-6.03, -9.37, 7.52], [-9.05, -7.63, 8.6], [-9.05, -1.27, 9.1], [-9.05, -10.66, 10.15], [-6.03, -6.55, 9.88], [-9.04, -4.41, 10.92], [-6.03, -2.09, 11.44], [-6.03, -11.57, 12.35], [-9.05, -7.61, 12.35], [-6.03, -5.24, 13.13], [-9.05, -10.81, 13.91], [-6.03, -8.44, 14.69], [-9.05, -4.47, 14.69], [-6.03, -2.1, 15.47], [-6.03, -11.65, 16.26], [-9.05, -9.28, 17.04], [-6.03, -5.31, 17.04], [-9.05, -2.95, 17.82], [-6.03, -8.51, 18.6], [-9.05, -6.15, 19.38], [-6.03, -2.18, 19.39], [-6.03, -11.71, 20.17], [-9.05, -9.35, 20.95], [-6.03, -6.99, 21.73], [-9.05, -3.02, 21.73], [-6.03, -0.65, 22.51], [-9.05, -6.22, 23.3], [-6.03, -3.85, 24.08], [-6.03, -11.79, 24.08], [-9.05, -9.42, 24.87], [-6.09, -7.04, 25.53], [-9.05, -4.86, 27.08], [-6.01, -0.6, 26.48], [-6.01, -10.17, 27.01], [-5.95, -3.8, 28.4], [-8.75, -1.42, 28.68], [-9.12, -9.14, 28.94], [-5.36, -7.58, 29.25], [-3.03, -4.56, 7.17], [-12.06, -1.15, 7.38], [-12.06, -9.37, 7.52], [-3.02, -7.63, 8.6], [-3.02, -1.27, 9.1], [-3.02, -10.66, 10.15], [-12.06, -6.55, 9.88], [-3.01, -4.41, 10.92], [-12.06, -2.09, 11.44], [-12.06, -11.57, 12.35], [-3.02, -7.61, 12.35], [-12.06, -5.24, 13.13], [-3.02, -10.81, 13.91], [-12.06, -8.44, 14.69], [-3.02, -4.47, 14.69], [-12.06, -2.1, 15.47], [-12.06, -11.65, 16.26], [-3.02, -9.28, 17.04], [-12.06, -5.31, 17.04], [-3.02, -2.95, 17.82], [-12.06, -8.51, 18.6], [-3.02, -6.15, 19.38], [-12.06, -2.18, 19.39], [-12.06, -11.71, 20.17], [-3.02, -9.35, 20.95], [-12.06, -6.99, 21.73], [-3.02, -3.02, 21.73], [-12.06, -0.65, 22.51], [-3.02, -6.22, 23.3], [-12.06, -3.85, 24.08], [-12.06, -11.79, 24.08], [-3.02, -9.35, 25.04], [-12.01, -7.0, 25.54], [-3.06, -4.72, 26.68], [-12.02, -0.87, 26.08], [-12.06, -10.17, 27.0], [-12.17, -3.75, 28.16], [-3.14, -1.44, 28.55], [-2.87, -11.17, 28.89], [-12.92, -7.53, 29.21], [-1.68, -1.04, 49.89], [-13.49, -7.09, 50.43], [-4.95, -10.59, 50.09], [-1.48, -4.86, 49.73], [-3.41, -7.99, 49.68], [-3.68, -2.3, 49.62], [-6.91, -11.44, 48.94], [-3.49, -5.75, 48.96], [-4.89, -10.39, 47.61], [-1.54, -4.42, 47.47], [-13.35, -7.94, 47.04], [-1.64, -2.13, 46.84], [-3.53, -5.32, 46.6], [-6.88, -11.41, 46.47], [-7.32, -8.98, 46.0], [-3.64, -3.04, 46.0], [-13.2, -7.62, 44.55], [-1.72, -1.66, 44.53], [-1.46, -5.18, 44.05], [-4.88, -11.28, 43.87], [-3.72, -2.56, 43.68], [-7.14, -8.66, 43.51], [-3.44, -6.22, 43.01], [-3.86, -0.29, 43.03], [-1.37, -4.88, 41.57], [-4.97, -10.82, 41.54], [-1.69, -2.44, 41.07], [-13.15, -8.54, 40.89], [-6.97, -11.72, 40.7], [-3.35, -5.92, 40.52], [-3.67, -3.48, 40.03], [-7.1, -9.45, 40.05], [-1.6, -2.14, 38.58], [-13.24, -8.08, 38.56], [-4.93, -11.6, 38.08], [-13.38, -5.8, 37.91], [-7.2, -8.98, 37.72], [-3.58, -3.18, 37.54], [-3.9, -0.74, 37.04], [-3.31, -6.7, 37.06], [-4.79, -11.32, 35.62], [-1.4, -5.32, 35.58], [-5.19, -8.89, 35.14], [-1.48, -3.09, 34.89], [-3.41, -6.23, 34.77], [-3.76, -0.46, 34.53], [-7.16, -9.91, 34.01], [-3.5, -3.97, 34.01], [-13.18, -8.75, 32.7], [-1.56, -2.61, 32.51], [-13.34, -6.11, 32.09], [-1.68, -0.34, 32.09], [-3.58, -3.52, 31.68], [-7.07, -9.73, 31.48], [-3.3, -7.26, 31.8], [-3.58, -1.23, 31.13], [-5.7, -1.04, 49.89], [-5.45, -7.09, 50.43], [-8.97, -10.59, 50.09], [-5.5, -4.86, 49.73], [-7.43, -7.99, 49.68], [-7.7, -2.3, 49.62], [-10.93, -11.44, 48.94], [-7.51, -5.75, 48.96], [-8.91, -10.39, 47.61], [-5.56, -4.42, 47.47], [-5.31, -7.94, 47.04], [-5.66, -2.13, 46.84], [-7.55, -5.32, 46.6], [-10.9, -11.41, 46.47], [-11.34, -8.98, 46.0], [-7.66, -3.04, 46.0], [-5.16, -7.62, 44.55], [-5.74, -1.66, 44.53], [-5.48, -5.18, 44.05], [-8.9, -11.28, 43.87], [-7.74, -2.56, 43.68], [-11.16, -8.66, 43.51], [-7.46, -6.22, 43.01], [-7.88, -0.29, 43.03], [-5.39, -4.88, 41.57], [-8.99, -10.82, 41.54], [-5.71, -2.44, 41.07], [-5.11, -8.54, 40.89], [-10.99, -11.72, 40.7], [-7.37, -5.92, 40.52], [-7.69, -3.48, 40.03], [-11.12, -9.45, 40.05], [-5.62, -2.14, 38.58], [-5.2, -8.08, 38.56], [-8.95, -11.6, 38.08], [-5.34, -5.8, 37.91], [-11.22, -8.98, 37.72], [-7.6, -3.18, 37.54], [-7.92, -0.74, 37.04], [-7.33, -6.7, 37.06], [-8.77, -11.29, 35.63], [-5.42, -5.31, 35.59], [-9.2, -8.86, 35.11], [-5.52, -3.08, 34.91], [-7.42, -6.23, 34.75], [-7.74, -0.45, 34.55], [-11.19, -9.87, 34.02], [-7.51, -3.97, 34.03], [-5.19, -8.7, 32.73], [-5.57, -2.63, 32.52], [-5.37, -6.16, 32.16], [-5.67, -0.42, 31.91], [-7.56, -3.5, 31.67], [-11.16, -9.72, 31.47], [-7.42, -7.38, 31.77], [-7.69, -1.18, 31.15], [-9.72, -1.04, 49.89], [-9.47, -7.09, 50.43], [-12.99, -10.59, 50.09], [-9.52, -4.86, 49.73], [-11.46, -7.99, 49.68], [-11.72, -2.3, 49.62], [-14.95, -11.44, 48.94], [-11.53, -5.75, 48.96], [-12.93, -10.39, 47.61], [-9.58, -4.42, 47.47], [-9.33, -7.94, 47.04], [-9.68, -2.13, 46.84], [-11.57, -5.32, 46.6], [-14.92, -11.41, 46.47], [-3.3, -8.98, 46.0], [-11.68, -3.04, 46.0], [-9.18, -7.62, 44.55], [-9.76, -1.66, 44.53], [-9.5, -5.18, 44.05], [-12.92, -11.28, 43.87], [-11.76, -2.56, 43.68], [-3.12, -8.66, 43.51], [-11.48, -6.22, 43.01], [-11.9, -0.29, 43.03], [-9.41, -4.88, 41.57], [-13.01, -10.82, 41.54], [-9.73, -2.44, 41.07], [-9.13, -8.54, 40.89], [-15.01, -11.72, 40.7], [-11.39, -5.92, 40.52], [-11.71, -3.48, 40.03], [-3.08, -9.45, 40.05], [-9.64, -2.14, 38.58], [-9.22, -8.08, 38.56], [-12.97, -11.6, 38.08], [-9.36, -5.8, 37.91], [-3.18, -8.98, 37.72], [-11.62, -3.18, 37.54], [-11.94, -0.74, 37.04], [-11.35, -6.7, 37.06], [-12.77, -11.31, 35.62], [-9.44, -5.33, 35.56], [-13.22, -8.89, 35.13], [-9.54, -3.09, 34.88], [-11.45, -6.22, 34.75], [-11.78, -0.44, 34.57], [-3.17, -9.87, 34.04], [-11.53, -3.97, 34.02], [-9.15, -8.98, 32.66], [-9.62, -2.62, 32.5], [-9.35, -6.07, 31.85], [-9.7, -0.34, 32.15], [-11.63, -3.41, 31.6], [-3.11, -9.6, 31.52], [-11.27, -7.38, 31.83], [-11.67, -1.03, 31.17]], "relaxed_positions_A": [[-9.06, -4.56, 7.17], [-6.03, -1.15, 7.38], [-6.03, -9.37, 7.52], [-9.05, -7.63, 8.6], [-9.05, -1.27, 9.1], [-9.05, -10.66, 10.15], [-6.03, -6.55, 9.88], [-9.04, -4.41, 10.92], [-6.03, -2.09, 11.44], [-6.03, -11.57, 12.35], [-9.05, -7.61, 12.35], [-6.03, -5.24, 13.13], [-9.05, -10.81, 13.91], [-6.03, -8.44, 14.69], [-9.05, -4.47, 14.69], [-6.03, -2.1, 15.47], [-6.03, -11.65, 16.26], [-9.05, -9.28, 17.04], [-6.03, -5.31, 17.04], [-9.05, -2.95, 17.82], [-6.03, -8.51, 18.6], [-9.05, -6.15, 19.38], [-6.03, -2.18, 19.39], [-6.03, -11.71, 20.17], [-9.05, -9.35, 20.95], [-6.03, -6.99, 21.73], [-9.05, -3.02, 21.73], [-6.03, -0.65, 22.51], [-9.05, -6.22, 23.3], [-6.03, -3.85, 24.08], [-6.03, -11.79, 24.08], [-9.05, -9.45, 24.85], [-6.07, -7.11, 25.48], [-9.01, -4.99, 27.06], [-6.0, -0.64, 26.45], [-6.02, -10.24, 27.08], [-5.92, -3.87, 28.51], [-8.74, -1.53, 28.61], [-9.1, -9.19, 28.91], [-5.38, -7.56, 29.25], [-3.03, -4.56, 7.17], [-12.06, -1.15, 7.38], [-12.06, -9.37, 7.52], [-3.02, -7.63, 8.6], [-3.02, -1.27, 9.1], [-3.02, -10.66, 10.15], [-12.06, -6.55, 9.88], [-3.01, -4.41, 10.92], [-12.06, -2.09, 11.44], [-12.06, -11.57, 12.35], [-3.02, -7.61, 12.35], [-12.06, -5.24, 13.13], [-3.02, -10.81, 13.91], [-12.06, -8.44, 14.69], [-3.02, -4.47, 14.69], [-12.06, -2.1, 15.47], [-12.06, -11.65, 16.26], [-3.02, -9.28, 17.04], [-12.06, -5.31, 17.04], [-3.02, -2.95, 17.82], [-12.06, -8.51, 18.6], [-3.02, -6.15, 19.38], [-12.06, -2.18, 19.39], [-12.06, -11.71, 20.17], [-3.02, -9.35, 20.95], [-12.06, -6.99, 21.73], [-3.02, -3.02, 21.73], [-12.06, -0.65, 22.51], [-3.02, -6.22, 23.3], [-12.06, -3.85, 24.08], [-12.06, -11.79, 24.08], [-3.0, -9.36, 25.03], [-11.99, -7.06, 25.5], [-3.04, -4.78, 26.66], [-12.02, -0.91, 26.05], [-12.03, -10.24, 27.07], [-12.11, -3.78, 28.19], [-3.13, -1.54, 28.51], [-2.89, -11.2, 28.85], [-12.9, -7.5, 29.19], [-1.69, -1.01, 49.91], [-13.5, -7.06, 50.46], [-4.96, -10.56, 50.12], [-1.5, -4.83, 49.75], [-3.43, -7.95, 49.7], [-3.69, -2.26, 49.65], [-6.93, -11.41, 48.97], [-3.5, -5.72, 48.98], [-4.9, -10.36, 47.63], [-1.55, -4.39, 47.49], [-13.36, -7.91, 47.06], [-1.65, -2.09, 46.86], [-3.55, -5.29, 46.62], [-6.89, -11.38, 46.49], [-7.33, -8.95, 46.03], [-3.65, -3.01, 46.03], [-13.21, -7.59, 44.57], [-1.74, -1.62, 44.55], [-1.47, -5.15, 44.07], [-4.89, -11.25, 43.9], [-3.73, -2.53, 43.71], [-7.15, -8.63, 43.53], [-3.45, -6.18, 43.03], [-3.87, -0.25, 43.05], [-1.38, -4.85, 41.59], [-4.99, -10.78, 41.57], [-1.7, -2.41, 41.09], [-13.16, -8.51, 40.92], [-6.98, -11.69, 40.73], [-3.37, -5.89, 40.55], [-3.69, -3.44, 40.05], [-7.12, -9.41, 40.07], [-1.61, -2.11, 38.61], [-13.26, -8.04, 38.58], [-4.95, -11.56, 38.11], [-13.39, -5.77, 37.93], [-7.21, -8.95, 37.74], [-3.6, -3.15, 37.57], [-3.92, -0.7, 37.07], [-3.33, -6.67, 37.09], [-4.78, -11.31, 35.64], [-1.41, -5.29, 35.61], [-5.2, -8.88, 35.18], [-1.5, -3.05, 34.87], [-3.42, -6.2, 34.78], [-3.77, -0.42, 34.56], [-7.2, -9.88, 33.99], [-3.52, -3.93, 34.03], [-13.21, -8.69, 32.75], [-1.59, -2.59, 32.5], [-13.36, -6.12, 32.11], [-1.71, -0.32, 32.03], [-3.61, -3.5, 31.67], [-7.05, -9.7, 31.5], [-3.32, -7.29, 31.83], [-3.61, -1.21, 31.09], [-5.71, -1.01, 49.91], [-5.46, -7.06, 50.46], [-8.98, -10.56, 50.12], [-5.52, -4.83, 49.75], [-7.45, -7.95, 49.7], [-7.71, -2.26, 49.65], [-10.95, -11.41, 48.97], [-7.52, -5.72, 48.98], [-8.92, -10.36, 47.63], [-5.57, -4.39, 47.49], [-5.32, -7.91, 47.06], [-5.67, -2.09, 46.86], [-7.57, -5.29, 46.62], [-10.91, -11.38, 46.49], [-11.35, -8.95, 46.03], [-7.67, -3.01, 46.03], [-5.17, -7.59, 44.57], [-5.76, -1.62, 44.55], [-5.49, -5.15, 44.07], [-8.91, -11.25, 43.9], [-7.75, -2.53, 43.71], [-11.17, -8.63, 43.53], [-7.47, -6.18, 43.03], [-7.89, -0.25, 43.05], [-5.4, -4.85, 41.59], [-9.01, -10.78, 41.57], [-5.72, -2.41, 41.09], [-5.12, -8.51, 40.92], [-11.0, -11.69, 40.73], [-7.39, -5.89, 40.55], [-7.71, -3.44, 40.05], [-11.14, -9.41, 40.07], [-5.63, -2.11, 38.61], [-5.22, -8.04, 38.58], [-8.97, -11.56, 38.11], [-5.35, -5.77, 37.93], [-11.23, -8.95, 37.74], [-7.62, -3.15, 37.57], [-7.94, -0.7, 37.07], [-7.35, -6.67, 37.09], [-8.77, -11.28, 35.64], [-5.43, -5.28, 35.61], [-9.21, -8.86, 35.16], [-5.54, -3.04, 34.9], [-7.43, -6.21, 34.76], [-7.76, -0.42, 34.57], [-11.21, -9.84, 34.01], [-7.52, -3.94, 34.04], [-5.19, -8.69, 32.76], [-5.6, -2.59, 32.53], [-5.37, -6.15, 32.18], [-5.7, -0.39, 31.83], [-7.57, -3.5, 31.65], [-11.1, -9.69, 31.49], [-7.4, -7.38, 31.81], [-7.72, -1.18, 31.1], [-9.73, -1.01, 49.91], [-9.48, -7.06, 50.46], [-13.0, -10.56, 50.12], [-9.54, -4.83, 49.75], [-11.47, -7.95, 49.7], [-11.73, -2.26, 49.65], [-14.97, -11.41, 48.97], [-11.54, -5.72, 48.98], [-12.94, -10.36, 47.63], [-9.59, -4.39, 47.49], [-9.34, -7.91, 47.06], [-9.69, -2.09, 46.86], [-11.59, -5.29, 46.62], [-14.93, -11.38, 46.49], [-3.31, -8.95, 46.03], [-11.69, -3.01, 46.03], [-9.19, -7.59, 44.57], [-9.78, -1.62, 44.55], [-9.51, -5.15, 44.07], [-12.93, -11.25, 43.9], [-11.77, -2.53, 43.71], [-3.13, -8.63, 43.53], [-11.49, -6.18, 43.03], [-11.91, -0.25, 43.05], [-9.42, -4.85, 41.59], [-13.03, -10.78, 41.57], [-9.74, -2.41, 41.09], [-9.14, -8.51, 40.92], [-15.02, -11.69, 40.73], [-11.41, -5.89, 40.55], [-11.73, -3.44, 40.05], [-3.1, -9.41, 40.07], [-9.65, -2.11, 38.61], [-9.24, -8.04, 38.58], [-12.99, -11.56, 38.11], [-9.37, -5.77, 37.93], [-3.19, -8.95, 37.74], [-11.64, -3.15, 37.57], [-11.96, -0.7, 37.07], [-11.37, -6.67, 37.09], [-12.77, -11.3, 35.63], [-9.45, -5.29, 35.59], [-13.23, -8.87, 35.17], [-9.56, -3.06, 34.86], [-11.46, -6.19, 34.76], [-11.8, -0.4, 34.58], [-3.18, -9.84, 34.03], [-11.55, -3.94, 34.04], [-9.18, -8.86, 32.72], [-9.64, -2.61, 32.47], [-9.36, -6.1, 31.98], [-9.72, -0.32, 32.06], [-11.65, -3.4, 31.58], [-3.07, -9.61, 31.53], [-11.3, -7.38, 31.86], [-11.7, -1.02, 31.15]], "largest_force_eV_per_A": 0.063}, "notes_on_the_results": {"warnings": ["The joined cell has rearranged, moving an atom of K in K₃Sb by 1.7 Å, and another search could end elsewhere."]}, "run_times": ["structure search with the learned potential PET-MAD and D3 (248 atoms): 419 s on 16 vCPUs (AMD EPYC).", "r²SCAN+rVV10 potentials and edges of a bulk crystal in our DFT code, 2 runs (8 atoms): 5 to 6 s each on 16 vCPUs (AMD EPYC).", "HSE06 band edges of a bulk crystal in our DFT code, 2 runs (8 atoms): 14 to 23 s each on 16 vCPUs (Intel Xeon).", "r²SCAN+rVV10 relaxation of a slab in our DFT code (248 atoms): 1,231 s on 60 vCPUs (Intel Xeon).", "r²SCAN+rVV10 single point of a slab in our DFT code, 3 runs (80 to 248 atoms): 45 to 858 s each on 16 vCPUs (AMD EPYC).", "r²SCAN+rVV10 relaxation of a slab in our DFT code, 2 runs (80 to 168 atoms): 55 to 368 s each on 16 vCPUs (AMD EPYC).", "r²SCAN+rVV10 relaxation of a slab in our DFT code, with no result as it stopped with an error, 2 runs: 1,083 to 1,238 s each on 16 vCPUs (AMD EPYC)."]}